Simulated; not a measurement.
{"property": "ideal tensile strength", "host": "W5Si3", "host_structure": "W5Si3-type", "load": "tension along [0 0 1]", "series": ["Ideal strengths of W5Si3-type W5Si3", "The ideal strength of W5Si3-type crystals in tension along [0 0 1]"], "definition": "The crystal is stretched along [0 0 1], which is z, with its atoms and the other five stresses relaxed. The x axis is along [1 0 0]. The ideal strength is the first peak of the true stress against the engineering strain, along a path that keeps the cell's periodicity and the symmetry that the load leaves. It is an upper bound for a crystal with no defects, and real ones usually fail far below it.", "method": "r²SCAN, PBEsol and RPBE each relaxed the crystal and followed its own path, in VASP 6.6.1 (a patched build), in a cell of 16 atoms with 375 k-points and Methfessel–Paxton smearing of 0.2 eV. All values are from plane waves to 600 eV and the PAW datasets W_sv_GW and Si. Stresses were corrected for the basis's Pulay stress. An optimiser of ours relaxed whatever the load's symmetry leaves free, until what was left should change the stress by about 1% or 0.02 GPa, though a point, even the peak, can be some 6% high where the crystal is about to give way. The highest point was then nudged, within that symmetry, and relaxed again more tightly. A fall of under 2% or 0.12 GPa isn't counted as a peak. The peak is the highest calculated point, so its strain can be off by half a step, and its stress can be about 2% low. The runs had no spin, and at the highest stress a start from parallel moments found no lower state. r²SCAN's path was tested near its highest stress, and further back if it was unstable there. The test took the phonons by finite displacements (Phonopy), at the 2 wavevectors of a supercell of 32 atoms with 96 k-points, and long waves in every direction from the elastic constants under that stress. It misses instabilities at other wavevectors, and any that has healed by that strain. Wavevectors are in the conventional cell's reciprocal vectors. A long wave's stiffness isn't given where a phonon at Γ is imaginary. There is no spin–orbit coupling, zero-point motion or temperature.", "known_errors": "On the cases calculated so far, the main method missed its check against published measurements, most of them taken from abstracts or at second hand: the limit in tension should be at least the strength of the best whiskers, nanowires and sheets, and was 2.4 times that at the median of 31 axes. But it was over 10% below in 5, mostly fcc metals along [1 1 0], whose measurements are themselves doubtful. Over all, the order was right in 84% of the pairs whose measurements differ by over 30%. In a sample of cases, a finer k-mesh with less smearing moved most peaks by under 1%, but several metals' by up to 7%. Where a curve pauses, the mesh can also decide whether that pause counts as the first peak, and so change the value severalfold. Single points in a second code, our DFT code, on the same structures gave most peak stresses within 2%, and all over 1 GPa within 6%. A metal's first slope is less certain than its peak. ", "peak_stress_GPa": {"r2SCAN": 32.2, "PBEsol": 33.7, "RPBE": 29.7}, "strain_at_the_peak_percent": {"r2SCAN": 37.5, "PBEsol": 37.5, "RPBE": 37.5}, "how_the_path_ends": {"r2SCAN, PBEsol and RPBE": "The stress passes through a smooth peak."}, "peak_stress_over_modulus_under_this_load_r2SCAN": 0.085, "unstrained_crystal": {"space_group": "I4/mcm (140)", "conventional_cell_to_which_the_indices_refer": {"r2SCAN": {"a_ang": 9.614, "c_ang": 4.937}, "PBEsol": {"a_ang": 9.599, "c_ang": 4.927}, "RPBE": {"a_ang": 9.704, "c_ang": 4.996}}, "modulus_under_this_load_from_the_elastic_constants_r2SCAN_GPa": 379, "the_same_from_a_parabola_through_the_path's_first_three_points_r2SCAN_GPa": 382, "structure_r2SCAN": {"cell_ang": [[-4.807, 4.807, 2.469], [4.807, -4.807, 2.469], [4.807, 4.807, -2.469]], "atoms_ang": ["W 0.000 4.807 1.234", "W 4.807 0.000 1.234", "W 0.726 2.150 0.000", "W 4.081 2.657 2.469", "W 7.464 0.726 0.000", "W -2.657 4.081 2.469", "W -0.726 2.150 2.469", "W 5.533 2.657 0.000", "W 2.150 0.726 2.469", "W 2.657 4.081 0.000", "Si 0.000 0.000 1.234", "Si 0.000 0.000 3.703", "Si 1.613 6.420 0.000", "Si 3.194 -1.613 2.469", "Si 3.194 1.613 0.000", "Si 1.613 3.194 2.469"]}}, "path_r2SCAN": {"columns": ["strain_percent", "stress_GPa", "energy_meV_per_atom", "volume_change_percent", "strain_along_x_percent", "strain_along_y_percent", "the_W–W_bond_that_stretches_most_ang"], "rows": ["0.0 | -0.03 | 0.0 | 0.0 | 0.0 | 0.0 | 2.469", "1.0 | 3.54 | 1.6 | 0.5 | -0.2 | -0.2 | 2.493", "2.5 | 7.94 | 9.3 | 1.3 | -0.6 | -0.6 | 2.53", "5.0 | 13.7 | 33.0 | 2.5 | -1.2 | -1.2 | 2.592", "7.5 | 18.7 | 68.0 | 3.8 | -1.7 | -1.7 | 2.654", "10.0 | 22.6 | 112.3 | 5.2 | -2.2 | -2.2 | 2.716", "12.5 | 25.1 | 162.9 | 6.5 | -2.7 | -2.7 | 2.777", "15.0 | 26.4 | 216.9 | 7.7 | -3.2 | -3.2 | 2.839", "17.5 | 27.7 | 273.1 | 9.2 | -3.6 | -3.6 | 2.901", "20.0 | 28.6 | 331.1 | 10.6 | -4.0 | -4.0 | 2.962", "22.5 | 29.3 | 390.3 | 12.0 | -4.4 | -4.4 | 3.024", "25.0 | 29.8 | 450.2 | 13.5 | -4.7 | -4.7 | 3.086", "27.5 | 30.4 | 510.8 | 15.0 | -5.0 | -5.0 | 3.148", "30.0 | 31.0 | 572.2 | 16.5 | -5.3 | -5.3 | 3.209", "32.5 | 31.5 | 634.4 | 18.1 | -5.6 | -5.6 | 3.271", "35.0 | 32.0 | 697.3 | 19.7 | -5.8 | -5.8 | 3.333", "37.5 | 32.2 | 760.6 | 21.3 | -6.1 | -6.1 | 3.394", "40.0 | 32.2 | 823.7 | 22.8 | -6.3 | -6.3 | 3.456", "42.5 | 31.9 | 886.1 | 24.3 | -6.6 | -6.6 | 3.518", "45.0 | 31.2 | 947.2 | 25.7 | -6.9 | -6.9 | 3.58"]}, "tests_of_stability_r2SCAN": {"columns": ["strain_percent", "lowest_phonon", "stiffness_of_the_softest_long_wave_GPa"], "rows": ["5.0 | 1.47 THz at q = (1, 0, 0) | 78.4", "7.5 | 1.77i THz at q = (1, 0, 0) | –", "12.5 | 3.40i THz at q = (1, 0, 0) | –", "20.0 | 4.00i THz at Γ | –", "30.0 | 3.75i THz at Γ | –"]}, "path_PBEsol_strain_percent_and_stress_GPa": "0.0 0.0; 1.0 3.41; 2.5 7.62; 5.0 13.4; 7.5 18.2; 10.0 22.2; 12.5 24.8; 15.0 26.5; 17.5 28.1; 20.0 29.4; 22.5 30.3; 25.0 31.2; 27.5 31.9; 30.0 32.5; 32.5 33.1; 35.0 33.6; 37.5 33.7; 40.0 33.7; 42.5 33.2; 45.0 32.2", "path_RPBE_strain_percent_and_stress_GPa": "0.0 0.0; 1.0 2.99; 2.5 6.66; 5.0 11.7; 7.5 16.1; 10.0 19.5; 12.5 21.7; 15.0 23.2; 17.5 24.6; 20.0 25.7; 22.5 26.5; 25.0 27.3; 27.5 27.9; 30.0 28.5; 32.5 29.1; 35.0 29.5; 37.5 29.7; 40.0 29.7; 42.5 29.2; 45.0 28.4", "at_the_highest_stress_r2SCAN": {"space_group": "I4/mcm (140)", "stresses_xx_yy_zz_yz_xz_xy_GPa_tension_positive": [-0.02, -0.02, 32.2, 0.0, 0.0, 0.0], "bonds_in_the_cell_with_their_lengths_unstrained_and_here_ang": ["2 W–W: 2.47 to 3.39", "2 Si–Si: 2.47 to 3.39", "16 W–Si: 2.82 to 3.65", "8 W–W: 2.86 to 3.63", "16 W–Si: 2.58 to 2.69", "16 W–W: 3.02 to 3.12", "8 W–Si: 2.59 to 2.64", "8 W–Si: 2.53 to 2.50", "4 W–W: 2.73 to 2.67", "8 W–Si: 2.56 to 2.35"], "structure": {"cell_ang": [[-4.514, 4.514, 3.394], [4.514, -4.514, 3.394], [4.514, 4.514, -3.394]], "atoms_ang": ["W 0.000 4.514 1.697", "W 4.514 0.000 1.697", "W 0.649 1.981 0.000", "W 3.866 2.533 3.394", "W 7.047 0.649 0.000", "W -2.533 3.866 3.394", "W -0.649 1.981 3.394", "W 5.163 2.533 0.000", "W 1.981 0.649 3.394", "W 2.533 3.866 0.000", "Si 0.000 0.000 1.697", "Si 0.000 0.000 5.092", "Si 1.431 5.945 0.000", "Si 3.083 -1.431 3.394", "Si 3.083 1.431 0.000", "Si 1.431 3.083 3.394"]}}, "run_times": ["r²SCAN relaxation of the crystal, in VASP (16 atoms): 1,247 s on 32 vCPUs (AMD EPYC).", "r²SCAN relaxations along the path, in VASP, 4 runs (16 atoms): 1,208 to 1,729 s each on 32 vCPUs (AMD EPYC, Intel Xeon).", "r²SCAN single point at the peak, and a trial of moments, in VASP (16 atoms): 965 s on 32 vCPUs (AMD EPYC).", "r²SCAN phonons and stiffness of the unstrained crystal, in VASP (32 atoms): 10,341 s on 32 vCPUs (AMD EPYC).", "r²SCAN phonons and stiffness of the strained crystal, in VASP, 5 runs (32 atoms): 5,853 to 10,507 s each on 32 vCPUs (AMD EPYC, Intel Xeon).", "PBEsol relaxation of the crystal, in VASP (16 atoms): 381 s on 32 vCPUs (AMD EPYC).", "PBEsol relaxations along the path, in VASP, 2 runs (16 atoms): 1,375 to 1,418 s each on 32 vCPUs (AMD EPYC, Intel Xeon).", "RPBE relaxation of the crystal, in VASP (16 atoms): 352 s on 32 vCPUs (AMD EPYC).", "RPBE relaxations along the path, in VASP, 3 runs (16 atoms): 649 to 1,328 s each on 32 vCPUs (AMD EPYC)."]}